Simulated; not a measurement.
{"material": "R-3m Bi(01-15) on I4mm Pb₂ZrTiO₆(110) [perovskite (100)]", "family": "metals on semiconductors and insulators", "design": {"substrate": "Pb2ZrTiO6", "film": "Bi", "fit": 1}, "method": "One abrupt interface between two stoichiometric slabs in vacuum, at 0 K, with the film strained to the substrate. Indices are on the axes of each space group's standard setting. Each crystal was relaxed beforehand in r²SCAN+rVV10 in VASP. The learned potential PET-MAD ranked its faces and endings, and with D3 chose the arrangement, and but for magnetic metals and some other magnets set the film's thinning and inner displacements and each slab's far face, which DFT holds as they are. r²SCAN+rVV10 in our DFT code (PAW, 480 eV, dipole correction) relaxed up to 6 Å on each side of the interface, and the same atoms of each slab alone, for up to three pairs of endings. The values are those of the pair with the highest work of separation less the cost of its two cuts, which is the potential's less what the bare slabs gain in DFT. Band edges are those of the unstrained bulk crystals in HSE06, plus any spin–orbit shift, lined up by the atoms' potentials in each slab's middle, and followed to the interface along any field there. The spin–orbit shifts of Pb₂ZrTiO₆ are HSE06's own, on that build. They're how far the whole zone's edges move, against the mean potential, when the coupling is turned on.", "check_against_measurements": {"summary": "The barriers were compared with published measurements on 249 pairs, whatever face was measured and with a pair's two barriers related by its measured gap, and were 0.45 eV off for electrons and 0.53 for holes (root mean square), with the largest misses on wide gaps. Their differences between two substrates under one metal beat predicting none, though for electrons only narrowly without the gaps of over 5 eV, but those between two metals on one substrate didn't: they were 0.44 eV off against 0.38, though 70% of those measured at 0.2 eV or more had the right sign. The works were compared with those of 62 pairs, mostly from liquid drops on ceramics or glass and then raised by 28% (the median by which the solid metals' calculated surface energies exceed their liquids' measured surface tensions), and were 0.76 J/m² too high on average, most of all on nitrides, SiC and diamond, and their differences were worse than predicting none (1.04 against 0.54 J/m²). The dipole is unchecked. Where two metals' barriers were calculated to differ by 0.65 eV or more, the measured difference was typically a third of that, so a ranking of metals is the calculation's, and may not hold in real contacts. The 25 electron barriers that were calculated at 0.6 eV or less, with 1.5 eV or more for holes, were 0.5 eV too low on average. About a fifth of the library was added after this comparison: most of its magnets, ordered alloys and semimetals, every crystal of over 24 atoms, and those with Pr, Nd or a noble gas. Eleven electron barriers with those metals, seven of them Cr's, were then 0.77 eV off, or 0.43 without Cr on BN, which was 2.2 eV too low. Three more were stopped unfinished.", "properties": {"electron barrier": {"bar": "missed, with an error in a change of substrate of 0.63 eV, against a bar of 0.40 and 1.31 for predicting no change", "least_change_taken_as_resolved": "0.65 eV"}, "hole barrier": {"bar": "missed, with an error in a change of substrate of 0.80 eV, against a bar of 0.40 and 1.71 for predicting no change", "least_change_taken_as_resolved": "0.8 eV"}}, "failed": {"a barrier's change between two metals on one substrate": "an error of 0.44 eV, against a bar of 0.40 and 0.38 for predicting no change", "work of separation": "an error in a change of 1.04 J/m², against a bar of 0.45 and 0.54 for predicting no change"}}, "known_limit": "Against measurements of liquid metals on crystals with a gap, this method's works of separation did worse than predicting no change. They are those of ideal, clean faces, and can be many times the measured ones, above all on diamond, SiC and nitrides. Our DFT code often warns that a k-mesh, which is shifted off Γ, lacks the crystal's symmetry. For 107 bulk crystals with that warning, the HSE06 gaps were within 0.1 eV of VASP's. Its effect on the slabs is untested.", "warnings": ["Pb₂ZrTiO₆ is a small ordered cell, which stands for a crystal whose mixed atoms are usually disordered. Its gap and band edges may differ from a random one's by a few tenths of an eV.", "Nothing tests how far the two crystals would react in time, or whether this interface could be grown. Other faces, endings or oxygen contents can give very different values."], "caution": "Some of these results are doubtful; see the notes after them.", "substrate": {"formula": "Pb2ZrTiO6", "space_group": "I4mm", "lattice_lengths_A": [5.683, 5.683, 8.287], "face": "(110)", "cells_in_the_ending": 1, "outer_planes_before_relaxing": "ZrTiO₄, Pb₂O₂ at 2.0 Å", "on_the_relaxed_bare_face": "each element's outermost atom lies at a depth of 0.0 Å for O, 0.4 Å for Zr, 0.4 Å for Ti and 1.8 Å for Pb", "hse06_gap_eV": 3.11, "r2scan_rvv10_gap_without_spin_orbit_coupling_eV": 2.58, "spin_orbit_coupling_included": true, "bare_ionisation_energy_eV": 5.96, "bare_electron_affinity_eV": 2.84}, "film": {"formula": "Bi", "space_group": "R-3m", "lattice_lengths_A": [4.524, 4.524, 12.052], "face": "(01-15)", "cells_in_the_ending": 1, "outer_planes_before_relaxing": "Bi, Bi at 0.7 Å, Bi at 2.1 Å, Bi at 2.7 Å", "note": "The lattice lengths are the unstrained crystal's, and the bare levels the strained film's.", "bare_work_function_eV": 3.95}, "fit": "3 cells of Bi(01-15) on 3 of Pb₂ZrTiO₆(110), with [12-3-1] along [1-10], in 99.9 Å² and 186 atoms; the film is strained by +0.6% and −4.6% in the plane and +1.6% along its normal", "values": {"electron_barrier_eV": 1.1, "hole_barrier_eV": 2.01, "work_of_separation_J_per_m2": 0.38, "shortest_distance_across_A": 3.08, "interface_dipole_eV": 0.01}, "standard_errors": {}, "definitions": {"electron_barrier_eV": "The substrate's conduction edge less the Fermi level.", "hole_barrier_eV": "The Fermi level less the substrate's valence edge.", "work_of_separation_J_per_m2": "The energy to part the interface into two relaxed slabs, with the film still strained.", "shortest_distance_across_A": "The shortest distance between an atom of the substrate and one of the film.", "interface_dipole_eV": "How far joining raises the film's levels against the substrate's, from where a common vacuum level puts them."}, "search": ["the learned potential PET-MAD, with D3's dispersion, relaxed 32 placings of 2 pairs of endings, and has a work of separation of 0.39 J/m² for this one", "Pb₂ZrTiO₆ ends, before relaxing and in one cell of its face, in ZrTiO₄, Pb₂O₂ at 2.0 Å", "Bi ends, before relaxing and in one cell of its face, in Bi, Bi at 0.7 Å, Bi at 2.1 Å, Bi at 2.7 Å", "Pb₂ZrTiO₆'s indices are on its ordered cell's axes, and its (110) is the (100) face of its parent perovskite"], "other_endings": ["in the same DFT with Pb₂ZrTiO₆ ending in Pb₂O₂, ZrTiO₄ at 2.1 Å, which ranks 0.10 J/m² behind: electron barrier 1.18 eV, hole barrier 1.93 eV, dipole +0.29 eV and work of separation 0.32 J/m², with a bare ionisation energy of 5.60 eV for Pb₂ZrTiO₆ and Bi–O nearest across (its joined cell's furthest atom, of O, moved 0.53 Å)"], "bonding": "shortest distance across 3.08 Å (Bi–O, the film's atom first); contacts within 1.17 times their covalent radii and 0.7 Å of both atoms' shortest: Bi–Ti 2.0 per nm² at 3.17–3.58 Å, Bi–Zr 4.0 per nm² at 3.32–3.77 Å", "structure": {"cell_A": [[5.595, 5.769, 0.0], [-11.721, 5.769, 0.0], [0.0, 0.0, 44.8]], "symbols": "O Pb Pb O Zr Ti O O O O O Pb Pb O Zr Ti O O O O O Pb Pb O Zr Ti O O O O O Pb Pb O Zr Ti O O O O O Pb Pb O Zr Ti O O O O O Pb Pb O Zr Ti O O O O O Pb Pb O Zr Ti O O O O O Pb Pb O Zr Ti O O O O O Pb Pb O Zr Ti O O O O O Pb Pb O Zr Ti O O O O O Pb Pb O Zr Ti O O O O O Pb Pb O Zr Ti O O O O O Pb Pb O Zr Ti O O O O O Pb Pb O Zr Ti O O O O O Pb Pb O Zr Ti O O O O Bi Bi Bi Bi Bi Bi Bi Bi Bi Bi Bi Bi Bi Bi Bi Bi Bi Bi Bi Bi Bi Bi Bi Bi Bi Bi Bi Bi Bi Bi Bi Bi Bi Bi Bi Bi", "substrate_atoms": 150, "positions_from_the_learned_potential_A": [[-1.15, 7.33, 6.54], [-7.44, 3.86, 6.64], [-4.65, 7.19, 6.57], [-4.23, 9.47, 6.67], [-1.45, 6.9, 8.53], [-4.48, 9.86, 8.49], [-2.52, 8.63, 8.59], [-5.98, 10.93, 8.43], [-8.73, 5.53, 8.46], [-5.32, 8.03, 8.63], [-4.2, 9.69, 10.5], [-4.52, 7.1, 10.65], [-7.36, 4.09, 10.59], [-1.23, 6.88, 10.62], [-4.44, 9.91, 12.58], [-1.45, 7.01, 12.58], [-5.84, 11.27, 12.58], [-2.77, 8.28, 12.58], [-5.67, 8.22, 12.58], [-8.39, 5.42, 12.58], [-1.26, 6.82, 14.53], [-7.3, 4.28, 14.59], [-4.5, 7.16, 14.59], [-4.23, 9.7, 14.65], [-1.47, 7.02, 16.6], [-4.43, 9.89, 16.6], [-2.87, 8.38, 16.6], [-5.74, 11.17, 16.6], [-8.47, 5.33, 16.6], [-5.59, 8.3, 16.6], [-4.23, 9.7, 18.55], [-4.5, 7.16, 18.61], [-7.3, 4.28, 18.61], [-1.26, 6.82, 18.67], [-4.37, 9.86, 20.61], [-1.5, 7.01, 20.61], [-5.89, 11.17, 20.68], [-2.75, 8.31, 20.59], [-5.71, 8.25, 20.57], [-8.42, 5.47, 20.56], [-1.18, 6.97, 22.58], [-7.23, 4.21, 22.94], [-4.29, 6.98, 23.1], [-4.33, 9.77, 22.7], [-1.31, 6.99, 24.57], [-4.51, 9.91, 24.5], [-2.82, 8.34, 24.5], [-5.76, 11.23, 24.59], [-8.55, 5.38, 24.63], [-5.63, 8.37, 24.73], [-6.92, 7.33, 6.54], [-7.62, 9.63, 6.64], [1.29, 1.42, 6.57], [1.71, 3.7, 6.67], [-7.22, 6.9, 8.53], [1.47, 4.09, 8.49], [-8.29, 8.63, 8.59], [-0.03, 5.16, 8.43], [2.82, 5.53, 8.46], [0.63, 2.26, 8.63], [1.75, 3.92, 10.5], [-10.29, 7.1, 10.65], [-7.54, 9.86, 10.59], [-7.0, 6.88, 10.62], [1.51, 4.14, 12.58], [-7.23, 7.01, 12.58], [0.11, 5.5, 12.58], [-8.54, 8.28, 12.58], [0.28, 2.45, 12.58], [3.16, 5.42, 12.58], [-7.03, 6.82, 14.53], [-7.48, 10.05, 14.59], [-10.27, 7.16, 14.59], [1.72, 3.93, 14.65], [-7.24, 7.02, 16.6], [1.52, 4.12, 16.6], [-8.64, 8.38, 16.6], [0.2, 5.4, 16.6], [3.07, 5.33, 16.6], [0.36, 2.53, 16.6], [1.72, 3.93, 18.55], [-10.27, 7.16, 18.61], [-7.48, 10.05, 18.61], [-7.03, 6.82, 18.67], [1.51, 4.06, 20.59], [-7.2, 6.99, 20.63], [0.19, 5.51, 20.65], [-8.5, 8.33, 20.62], [0.25, 2.43, 20.64], [3.16, 5.4, 20.58], [-7.16, 6.92, 22.65], [-7.28, 9.99, 22.31], [-10.17, 7.07, 22.95], [1.82, 4.08, 22.68], [-7.24, 7.06, 24.61], [1.66, 4.16, 24.48], [-8.76, 8.35, 24.69], [0.16, 5.33, 24.54], [2.94, 5.4, 24.94], [0.24, 2.61, 24.42], [-0.97, 1.56, 6.54], [-1.67, 3.86, 6.64], [1.12, 7.19, 6.57], [-4.06, 3.7, 6.67], [-1.28, 1.13, 8.53], [-4.3, 4.09, 8.49], [-2.34, 2.86, 8.59], [-5.8, 5.16, 8.43], [-2.96, 5.53, 8.46], [0.45, 8.03, 8.63], [-4.03, 3.92, 10.5], [1.26, 7.1, 10.65], [-1.59, 4.09, 10.59], [-1.05, 1.11, 10.62], [-4.26, 4.14, 12.58], [-1.28, 1.24, 12.58], [-5.67, 5.5, 12.58], [-2.59, 2.52, 12.58], [0.1, 8.22, 12.58], [-2.62, 5.42, 12.58], [-1.08, 1.05, 14.53], [-1.53, 4.28, 14.59], [1.27, 7.16, 14.59], [-4.06, 3.93, 14.65], [-1.29, 1.25, 16.6], [-4.25, 4.12, 16.6], [-2.69, 2.61, 16.6], [-5.57, 5.4, 16.6], [-2.7, 5.33, 16.6], [0.18, 8.3, 16.6], [-4.06, 3.93, 18.55], [1.27, 7.16, 18.61], [-1.53, 4.28, 18.61], [-1.08, 1.05, 18.67], [-4.27, 4.18, 20.6], [-1.28, 1.26, 20.6], [-5.69, 5.5, 20.61], [-2.62, 2.47, 20.59], [0.15, 8.2, 20.53], [-2.63, 5.46, 20.58], [-1.28, 1.0, 22.63], [-1.32, 4.07, 23.06], [1.3, 7.0, 22.31], [-4.23, 3.84, 22.66], [-1.36, 1.17, 24.6], [-4.25, 4.0, 24.45], [-2.65, 2.71, 24.69], [-5.57, 5.41, 24.55], [-2.8, 5.43, 24.44], [0.13, 8.41, 24.86], [-0.28, 5.84, 38.26], [-3.0, 6.87, 37.45], [-4.17, 3.6, 36.26], [0.75, 6.54, 35.5], [-2.42, 7.16, 34.33], [-3.12, 4.32, 33.51], [1.4, 6.98, 31.88], [-1.36, 7.97, 31.13], [-2.53, 4.74, 30.14], [-3.09, 1.95, 29.15], [-0.7, 8.3, 28.1], [-1.42, 5.41, 27.44], [-7.92, 3.92, 38.26], [-5.04, 10.71, 37.45], [-6.21, 7.45, 36.26], [-6.89, 4.62, 35.5], [-10.05, 5.24, 34.33], [-5.16, 8.16, 33.51], [-6.28, 5.05, 31.95], [-8.97, 6.09, 31.07], [-4.54, 8.61, 30.14], [-5.18, 5.8, 29.23], [-8.37, 6.4, 28.0], [-3.46, 9.31, 27.43], [1.76, 1.99, 38.26], [-0.95, 3.02, 37.45], [3.47, 5.53, 36.26], [-8.93, 8.46, 35.5], [-0.37, 3.32, 34.33], [4.52, 6.24, 33.51], [-8.3, 8.9, 31.95], [0.69, 4.13, 31.13], [-0.45, 0.91, 30.15], [-7.2, 9.65, 29.24], [1.33, 4.44, 28.1], [0.56, 1.61, 27.41]], "relaxed_positions_A": [[-1.15, 7.33, 6.54], [-7.44, 3.86, 6.64], [-4.65, 7.19, 6.57], [-4.23, 9.47, 6.67], [-1.45, 6.9, 8.53], [-4.48, 9.86, 8.49], [-2.52, 8.63, 8.59], [-5.98, 10.93, 8.43], [-8.73, 5.53, 8.46], [-5.32, 8.03, 8.63], [-4.2, 9.69, 10.5], [-4.52, 7.1, 10.65], [-7.36, 4.09, 10.59], [-1.23, 6.88, 10.62], [-4.44, 9.91, 12.58], [-1.45, 7.01, 12.58], [-5.84, 11.27, 12.58], [-2.77, 8.28, 12.58], [-5.67, 8.22, 12.58], [-8.39, 5.42, 12.58], [-1.26, 6.82, 14.53], [-7.3, 4.28, 14.59], [-4.5, 7.16, 14.59], [-4.23, 9.7, 14.65], [-1.47, 7.02, 16.6], [-4.43, 9.89, 16.6], [-2.87, 8.38, 16.6], [-5.74, 11.17, 16.6], [-8.47, 5.33, 16.6], [-5.59, 8.3, 16.6], [-4.23, 9.7, 18.55], [-4.5, 7.16, 18.61], [-7.3, 4.28, 18.61], [-1.26, 6.82, 18.67], [-4.38, 9.87, 20.6], [-1.49, 7.01, 20.6], [-5.9, 11.19, 20.68], [-2.76, 8.31, 20.59], [-5.73, 8.27, 20.57], [-8.43, 5.48, 20.56], [-1.18, 6.99, 22.58], [-7.23, 4.23, 22.94], [-4.3, 7.0, 23.09], [-4.34, 9.77, 22.7], [-1.3, 7.0, 24.55], [-4.51, 9.93, 24.5], [-2.82, 8.35, 24.52], [-5.76, 11.25, 24.61], [-8.56, 5.38, 24.63], [-5.63, 8.37, 24.75], [-6.92, 7.33, 6.54], [-7.62, 9.63, 6.64], [1.29, 1.42, 6.57], [1.71, 3.7, 6.67], [-7.22, 6.9, 8.53], [1.47, 4.09, 8.49], [-8.29, 8.63, 8.59], [-0.03, 5.16, 8.43], [2.82, 5.53, 8.46], [0.63, 2.26, 8.63], [1.75, 3.92, 10.5], [-10.29, 7.1, 10.65], [-7.54, 9.86, 10.59], [-7.0, 6.88, 10.62], [1.51, 4.14, 12.58], [-7.23, 7.01, 12.58], [0.11, 5.5, 12.58], [-8.54, 8.28, 12.58], [0.28, 2.45, 12.58], [3.16, 5.42, 12.58], [-7.03, 6.82, 14.53], [-7.48, 10.05, 14.59], [-10.27, 7.16, 14.59], [1.72, 3.93, 14.65], [-7.24, 7.02, 16.6], [1.52, 4.12, 16.6], [-8.64, 8.38, 16.6], [0.2, 5.4, 16.6], [3.07, 5.33, 16.6], [0.36, 2.53, 16.6], [1.72, 3.93, 18.55], [-10.27, 7.16, 18.61], [-7.48, 10.05, 18.61], [-7.03, 6.82, 18.67], [1.51, 4.06, 20.59], [-7.2, 6.99, 20.62], [0.19, 5.53, 20.66], [-8.5, 8.34, 20.62], [0.24, 2.44, 20.64], [3.14, 5.41, 20.58], [-7.16, 6.93, 22.65], [-7.29, 9.96, 22.31], [-10.18, 7.07, 22.95], [1.81, 4.09, 22.69], [-7.24, 7.06, 24.61], [1.64, 4.15, 24.49], [-8.78, 8.34, 24.71], [0.13, 5.34, 24.56], [2.92, 5.4, 24.94], [0.23, 2.61, 24.45], [-0.97, 1.56, 6.54], [-1.67, 3.86, 6.64], [1.12, 7.19, 6.57], [-4.06, 3.7, 6.67], [-1.28, 1.13, 8.53], [-4.3, 4.09, 8.49], [-2.34, 2.86, 8.59], [-5.8, 5.16, 8.43], [-2.96, 5.53, 8.46], [0.45, 8.03, 8.63], [-4.03, 3.92, 10.5], [1.26, 7.1, 10.65], [-1.59, 4.09, 10.59], [-1.05, 1.11, 10.62], [-4.26, 4.14, 12.58], [-1.28, 1.24, 12.58], [-5.67, 5.5, 12.58], [-2.59, 2.52, 12.58], [0.1, 8.22, 12.58], [-2.62, 5.42, 12.58], [-1.08, 1.05, 14.53], [-1.53, 4.28, 14.59], [1.27, 7.16, 14.59], [-4.06, 3.93, 14.65], [-1.29, 1.25, 16.6], [-4.25, 4.12, 16.6], [-2.69, 2.61, 16.6], [-5.57, 5.4, 16.6], [-2.7, 5.33, 16.6], [0.18, 8.3, 16.6], [-4.06, 3.93, 18.55], [1.27, 7.16, 18.61], [-1.53, 4.28, 18.61], [-1.08, 1.05, 18.67], [-4.27, 4.19, 20.59], [-1.28, 1.25, 20.6], [-5.69, 5.51, 20.63], [-2.63, 2.46, 20.6], [0.13, 8.21, 20.53], [-2.63, 5.46, 20.58], [-1.28, 1.0, 22.62], [-1.34, 4.08, 23.05], [1.32, 7.01, 22.3], [-4.24, 3.84, 22.67], [-1.38, 1.17, 24.58], [-4.25, 4.02, 24.46], [-2.65, 2.73, 24.68], [-5.58, 5.42, 24.55], [-2.81, 5.45, 24.45], [0.13, 8.42, 24.87], [-0.34, 5.77, 38.2], [-3.05, 6.79, 37.39], [-4.23, 3.53, 36.19], [0.69, 6.47, 35.43], [-2.47, 7.09, 34.27], [-3.17, 4.24, 33.45], [1.39, 6.93, 31.93], [-1.33, 7.95, 31.1], [-2.47, 4.73, 30.18], [-3.04, 1.92, 29.24], [-0.65, 8.23, 28.05], [-1.4, 5.33, 27.42], [-7.98, 3.84, 38.2], [-5.1, 10.64, 37.39], [-6.27, 7.38, 36.19], [-6.95, 4.54, 35.43], [-10.11, 5.17, 34.27], [-5.22, 8.09, 33.45], [-6.25, 5.0, 31.96], [-8.94, 6.05, 31.07], [-4.5, 8.58, 30.13], [-5.13, 5.76, 29.25], [-8.29, 6.36, 28.01], [-3.4, 9.28, 27.4], [1.7, 1.92, 38.2], [-1.01, 2.95, 37.39], [3.41, 5.45, 36.19], [-8.99, 8.39, 35.43], [-0.43, 3.24, 34.27], [4.46, 6.17, 33.45], [-8.29, 8.87, 31.95], [0.72, 4.1, 31.08], [-0.38, 0.87, 30.13], [-7.16, 9.61, 29.24], [1.4, 4.44, 28.05], [0.66, 1.59, 27.37]], "largest_force_eV_per_A": 0.074}, "notes_on_the_results": {"warnings": ["Bi has few states at its Fermi level, which its faces, strain or doping can therefore move, and it's calculated without spin–orbit coupling.", "The comparison with measurements had no search of the whole zone, and took every spin–orbit shift from r²SCAN, so it doesn't test how the edges of Pb₂ZrTiO₆ are found here."]}, "run_times": ["structure search with the learned potential PET-MAD and D3 (186 atoms): 637 s on 16 vCPUs (AMD EPYC).", "r²SCAN+rVV10 potentials and edges of a bulk crystal in our DFT code (10 atoms): 7 s on 16 vCPUs (AMD EPYC).", "HSE06 band edges of a bulk crystal in our DFT code (10 atoms): 39 s on 16 vCPUs (Intel Xeon).", "r²SCAN+rVV10 relaxation of a slab in our DFT code, 5 runs (36 to 186 atoms): 34 to 2,154 s each on 16 vCPUs (AMD EPYC, Intel Xeon).", "r²SCAN+rVV10 single point of a slab in our DFT code, 4 runs (150 to 186 atoms): 219 to 780 s each on 60 vCPUs (AMD EPYC, Intel Xeon).", "r²SCAN+rVV10 single point of a slab in our DFT code (36 atoms): 74 s on 16 vCPUs (Intel Xeon).", "HSE06 band edges of Pb₂ZrTiO₆, at listed points and over the zone, in our DFT code (10 atoms): 21 s on 16 vCPUs (AMD EPYC).", "HSE06 band edges of Pb₂ZrTiO₆ over the zone, without and with spin–orbit coupling, each started from r²SCAN, in our DFT code (10 atoms): 351 s on 16 vCPUs (Intel Xeon)."]}